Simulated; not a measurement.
{"material": "Cmcm Ta₃N₅(001) on F-43m AlSb(110)", "family": "junctions of semiconductors and insulators", "design": {"substrate": "AlSb", "film": "Ta3N5", "fit": 1}, "method": "One abrupt interface between two stoichiometric slabs in vacuum, at 0 K, with the film strained to the substrate. Indices are on the axes of each space group's standard setting. Each crystal was relaxed beforehand in r²SCAN+rVV10 in VASP. The learned potential PET-MAD ranked its faces and endings, and with D3 chose the arrangement, and but for magnetic metals and some other magnets set the film's thinning and inner displacements and each slab's far face, which DFT holds as they are. r²SCAN+rVV10 in our DFT code (PAW, 480 eV, dipole correction) relaxed up to 6 Å on each side of the interface, and the same atoms of each slab alone, for up to three pairs of endings. The values are those of the pair with the highest work of separation less the cost of its two cuts, which is the potential's less what the bare slabs gain in DFT. Band edges are those of the unstrained bulk crystals in HSE06, plus any spin–orbit shift from r²SCAN in VASP, lined up by the atoms' potentials in each slab's middle, and followed to the interface along any field there.", "check_against_measurements": {"summary": "The valence offsets were compared with published measurements on 103 pairs, whatever face was measured, and the conduction offsets on 40, many of them derived from measured gaps. They were 0.91 and 0.93 eV off (root mean square). Half of the valence offsets were within 0.38 eV, but 19 missed by over 1 eV, and the worst by 3.9 eV. Sorted afterwards, those with a face that is said to be made neutral by a partly filled plane, or with a warning of a field, did no better than predicting no change, and those with a gap of over 6 eV were about 1.2 eV off. The work and the dipole are unchecked. About a fifth of the library was added after this comparison: most of its magnets, ordered alloys and semimetals, every crystal of over 24 atoms, and those with Pr, Nd or a noble gas.", "properties": {"valence offset": {"bar": "missed, with a mean error in a change of 0.92 eV, against a bar of 0.35 and 1.76 for predicting no change", "least_change_taken_as_resolved": "0.95 eV"}, "conduction offset": {"bar": "missed, with a mean error in a change of 0.70 eV, against a bar of 0.35 and 1.42 for predicting no change", "least_change_taken_as_resolved": "0.95 eV"}}}, "known_limit": "Our DFT code often warns that a k-mesh, which is shifted off Γ, lacks the crystal's symmetry. For 107 bulk crystals with that warning, the HSE06 gaps were within 0.1 eV of VASP's. Its effect on the slabs is untested.", "warnings": ["Nothing tests how far the two crystals would react in time, or whether this interface could be grown. Other faces, endings or oxygen contents can give very different values."], "caution": "Some of these results are doubtful; see the notes after them.", "substrate": {"formula": "AlSb", "space_group": "F-43m", "lattice_lengths_A": [6.165, 6.165, 6.165], "face": "(110)", "cells_in_the_ending": 1, "outer_planes_before_relaxing": "AlSb, AlSb at 2.2 Å", "on_the_relaxed_bare_face": "each element's outermost atom lies at a depth of 0.0 Å for Sb and 0.8 Å for Al", "hse06_gap_eV": 1.55, "r2scan_rvv10_gap_without_spin_orbit_coupling_eV": 1.45, "spin_orbit_coupling_included": true, "bare_ionisation_energy_eV": 5.07, "bare_electron_affinity_eV": 3.51}, "film": {"formula": "Ta3N5", "space_group": "Cmcm", "lattice_lengths_A": [3.874, 10.24, 10.272], "face": "(001)", "cells_in_the_ending": 1, "outer_planes_before_relaxing": "TaN, N at 0.6 Å, TaN at 2.0 Å", "on_the_relaxed_bare_face": "each element's outermost atom lies at a depth of 0.0 Å for N and 0.3 Å for Ta", "note": "The lattice lengths are the unstrained crystal's, and the bare levels the strained film's.", "hse06_gap_eV": 2.24, "r2scan_rvv10_gap_without_spin_orbit_coupling_eV": 1.58, "spin_orbit_coupling_included": true, "bare_ionisation_energy_eV": 5.78, "bare_electron_affinity_eV": 3.54}, "fit": "4 cells of Ta₃N₅(001) on 3 of AlSb(110), with [100] along [1-1-2], in 80.6 Å² and 226 atoms; the film is strained by +4.3% and −2.5% in the plane and −0.4% along its normal", "values": {"valence_offset_eV": -2.02, "conduction_offset_eV": -1.33, "work_of_separation_J_per_m2": 0.87, "shortest_distance_across_A": 1.89, "interface_dipole_eV": -1.3, "alignment": "staggered (type II), with the lower conduction edge in Ta₃N₅ and the higher valence edge in AlSb"}, "standard_errors": {"valence_offset_eV": 0.2, "conduction_offset_eV": 0.2, "interface_dipole_eV": 0.2}, "definitions": {"valence_offset_eV": "The film's valence edge less the substrate's.", "conduction_offset_eV": "The film's conduction edge less the substrate's.", "work_of_separation_J_per_m2": "The energy to part the interface into two relaxed slabs, with the film still strained.", "shortest_distance_across_A": "The shortest distance between an atom of the substrate and one of the film.", "interface_dipole_eV": "How far joining raises the film's levels against the substrate's, from where a common vacuum level puts them.", "standard_errors": "Rough allowances for tied endings, a field in a slab, charge in r²SCAN's bands or a semimetal's gap on the k-mesh. They aren't statistical, and leave out the method's own error."}, "search": ["the learned potential PET-MAD, with D3's dispersion, relaxed 32 placings, and has a work of separation of 1.02 J/m² for this one", "AlSb ends, before relaxing and in one cell of its face, in AlSb, AlSb at 2.2 Å", "Ta₃N₅ ends, before relaxing and in one cell of its face, in TaN, N at 0.6 Å, TaN at 2.0 Å"], "other_endings": [], "bonding": "shortest distance across 1.89 Å (N–Al, the film's atom first); contacts within 1.17 times their covalent radii and 0.7 Å of both atoms' shortest: N–Al 5.0 per nm² at 1.89–1.98 Å, Ta–Sb 5.0 per nm² at 3.06–3.49 Å", "structure": {"cell_A": [[4.359, 6.165, 0.0], [-8.719, 6.165, 0.0], [0.0, 0.0, 64.0]], "symbols": "Al Sb Al Sb Al Sb Al Sb Al Sb Al Sb Al Sb Al Sb Al Sb Al Sb Al Sb Al Sb Al Sb Al Sb Al Sb Al Sb Al Sb Al Sb Al Sb Al Sb Al Sb Al Sb Al Sb Al Sb Al Sb Al Sb Al Sb Al Sb Al Sb Al Sb Al Sb Al Sb Al Sb Ta N N Ta N N N Ta Ta N N Ta N N N Ta Ta N N Ta N N N Ta Ta N N Ta N N N Ta Ta N N Ta N N N Ta Ta N N Ta N N N Ta Ta N N Ta N N N Ta Ta N N Ta N N N Ta Ta N N Ta N N N Ta Ta N N Ta N N N Ta Ta N N Ta N N N Ta Ta N N Ta N N N Ta Ta N N Ta N N N Ta Ta N N Ta N N N Ta Ta N N Ta N N N Ta Ta N N Ta N N N Ta Ta N N Ta N N N Ta Ta N N Ta N N N Ta Ta N N Ta N N N Ta Ta N N Ta N N N Ta", "substrate_atoms": 66, "positions_from_the_learned_potential_A": [[-4.37, 6.65, 8.47], [-2.18, 7.9, 7.66], [-2.18, 9.22, 9.99], [-4.36, 10.77, 10.13], [-4.36, 6.19, 12.29], [-2.18, 7.74, 12.24], [-2.18, 9.25, 14.45], [-4.36, 10.79, 14.45], [-4.36, 6.17, 16.63], [-2.18, 7.71, 16.63], [-2.18, 9.25, 18.8], [-4.36, 10.79, 18.8], [-4.36, 6.17, 20.98], [-2.18, 7.71, 20.98], [-2.18, 9.25, 23.16], [-4.36, 10.79, 23.16], [-4.28, 6.05, 25.48], [-2.22, 7.79, 25.41], [-2.14, 9.3, 27.65], [-4.42, 10.88, 27.41], [-4.15, 6.38, 29.87], [-1.88, 7.67, 29.68], [-0.01, 0.49, 8.47], [-6.54, 7.9, 7.66], [-6.54, 9.22, 9.99], [0.0, 4.61, 10.13], [-0.0, 0.02, 12.29], [-6.54, 7.74, 12.24], [-6.54, 9.25, 14.45], [0.0, 4.62, 14.45], [0.0, 0.0, 16.63], [-6.54, 7.71, 16.63], [-6.54, 9.25, 18.8], [0.0, 4.62, 18.8], [-8.72, 6.17, 20.98], [-6.54, 7.71, 20.98], [2.18, 3.08, 23.16], [0.0, 4.62, 23.16], [0.0, 0.06, 25.25], [-6.46, 7.62, 25.28], [-6.5, 9.23, 27.36], [0.0, 4.5, 27.46], [0.39, 1.34, 30.87], [-6.04, 8.23, 29.73], [-0.01, 6.65, 8.47], [-2.18, 1.73, 7.66], [-2.18, 3.06, 9.99], [-4.36, 4.61, 10.13], [-0.0, 6.19, 12.29], [-2.18, 1.57, 12.24], [-2.18, 3.08, 14.45], [-4.36, 4.62, 14.45], [0.0, 6.17, 16.63], [-2.18, 1.54, 16.63], [-2.18, 3.08, 18.8], [-4.36, 4.62, 18.8], [0.0, 6.17, 20.98], [-2.18, 1.54, 20.98], [-2.18, 3.08, 23.16], [-4.36, 4.62, 23.16], [-0.08, 6.17, 25.35], [2.13, 7.68, 25.27], [-2.09, 2.87, 27.53], [-4.24, 4.54, 27.79], [0.31, 6.03, 29.6], [2.95, 6.82, 29.03], [-3.72, 8.65, 56.01], [-2.12, 9.83, 56.34], [0.26, 8.15, 55.58], [-1.05, 9.08, 54.51], [-2.8, 8.01, 54.39], [0.07, 8.28, 52.96], [-2.19, 9.88, 52.59], [-3.83, 8.74, 52.37], [-0.68, 8.82, 51.18], [-2.34, 7.67, 51.04], [-4.58, 9.28, 50.57], [-3.3, 8.35, 49.23], [-1.6, 9.47, 49.23], [-4.58, 9.28, 47.88], [-2.34, 7.67, 47.42], [-0.69, 8.81, 47.27], [-3.85, 8.75, 46.06], [-2.2, 9.89, 45.92], [0.04, 8.28, 45.46], [-1.23, 9.22, 44.11], [-2.93, 8.1, 44.11], [0.04, 8.29, 42.77], [-2.2, 9.89, 42.31], [-3.86, 8.75, 42.16], [-0.68, 8.82, 40.95], [-2.34, 7.67, 40.8], [-4.58, 9.28, 40.34], [-3.3, 8.35, 39.0], [-1.6, 9.47, 39.0], [-4.58, 9.28, 37.65], [-2.34, 7.67, 37.19], [-0.69, 8.81, 37.04], [-3.78, 8.7, 35.91], [-2.19, 9.85, 35.6], [0.03, 8.26, 35.24], [-1.14, 9.12, 33.69], [-2.84, 7.98, 33.64], [0.3, 8.32, 32.62], [-2.2, 9.96, 31.97], [-3.75, 8.68, 31.96], [-0.45, 4.03, 56.01], [1.15, 5.21, 56.34], [-5.19, 9.69, 55.58], [2.22, 4.45, 54.51], [0.46, 3.38, 54.39], [-5.38, 9.83, 52.96], [1.08, 5.26, 52.59], [-0.56, 4.11, 52.37], [2.59, 4.19, 51.18], [0.93, 3.05, 51.04], [-1.31, 4.65, 50.57], [-0.03, 3.72, 49.23], [1.67, 4.84, 49.23], [-1.31, 4.65, 47.88], [0.93, 3.05, 47.42], [2.58, 4.19, 47.27], [-0.58, 4.12, 46.06], [1.07, 5.27, 45.92], [-5.41, 9.82, 45.46], [2.04, 4.6, 44.11], [0.34, 3.47, 44.11], [-5.4, 9.83, 42.77], [1.07, 5.27, 42.31], [-0.59, 4.12, 42.16], [2.59, 4.19, 40.95], [0.93, 3.05, 40.8], [-1.31, 4.65, 40.34], [-0.03, 3.72, 39.0], [1.67, 4.84, 39.0], [-1.31, 4.65, 37.65], [0.93, 3.05, 37.19], [2.58, 4.19, 37.04], [-0.57, 4.16, 35.88], [1.07, 5.28, 35.65], [-5.34, 9.81, 35.26], [2.37, 4.41, 33.8], [0.56, 3.43, 33.68], [-5.17, 9.78, 32.55], [0.68, 5.54, 31.38], [-0.53, 4.16, 32.16], [-5.9, 5.57, 56.01], [-4.3, 6.75, 56.34], [-1.92, 5.07, 55.58], [-3.23, 5.99, 54.51], [-4.98, 4.93, 54.39], [-2.11, 5.2, 52.96], [-4.37, 6.8, 52.59], [-6.01, 5.65, 52.37], [-2.86, 5.73, 51.18], [-4.52, 4.59, 51.04], [-6.76, 6.2, 50.57], [-5.48, 5.27, 49.23], [-3.78, 6.38, 49.23], [-6.76, 6.19, 47.88], [-4.52, 4.59, 47.42], [-2.86, 5.73, 47.27], [-6.03, 5.67, 46.06], [-4.38, 6.81, 45.92], [-2.14, 5.2, 45.46], [-3.41, 6.14, 44.11], [-5.11, 5.02, 44.11], [-2.14, 5.21, 42.77], [-4.38, 6.81, 42.31], [-6.04, 5.66, 42.16], [-2.86, 5.73, 40.95], [-4.52, 4.59, 40.8], [-6.76, 6.2, 40.34], [-5.48, 5.27, 39.0], [-3.78, 6.38, 39.0], [-6.76, 6.19, 37.65], [-4.52, 4.59, 37.19], [-2.86, 5.73, 37.04], [-5.96, 5.61, 35.89], [-4.35, 6.8, 35.62], [-2.11, 5.21, 35.26], [-3.31, 6.02, 33.72], [-5.14, 5.02, 33.88], [-2.05, 5.02, 32.69], [-4.33, 6.53, 31.82], [-6.07, 5.63, 32.26], [1.73, 7.11, 56.01], [-1.03, 2.12, 56.34], [-7.37, 6.61, 55.58], [0.04, 1.37, 54.51], [2.64, 6.47, 54.39], [-7.56, 6.74, 52.96], [-1.1, 2.18, 52.59], [1.62, 7.2, 52.37], [0.41, 1.11, 51.18], [3.11, 6.13, 51.04], [0.87, 7.74, 50.57], [2.15, 6.81, 49.23], [-0.51, 1.76, 49.23], [0.87, 7.73, 47.88], [3.11, 6.13, 47.42], [0.4, 1.11, 47.27], [1.6, 7.21, 46.06], [-1.11, 2.19, 45.92], [-7.59, 6.74, 45.46], [-0.14, 1.51, 44.11], [2.52, 6.56, 44.11], [-7.58, 6.75, 42.77], [-1.11, 2.19, 42.31], [1.59, 7.2, 42.16], [0.41, 1.11, 40.95], [3.11, 6.13, 40.8], [0.87, 7.74, 40.34], [2.15, 6.81, 39.0], [-0.51, 1.76, 39.0], [0.87, 7.73, 37.65], [3.11, 6.13, 37.19], [0.4, 1.11, 37.04], [1.56, 7.2, 35.86], [-1.12, 2.19, 35.56], [-7.53, 6.75, 35.2], [-0.02, 1.44, 33.91], [2.6, 6.46, 33.62], [-7.7, 6.68, 32.43], [-1.08, 2.32, 31.66], [1.66, 7.23, 32.04]], "relaxed_positions_A": [[-4.37, 6.65, 8.47], [-2.18, 7.9, 7.66], [-2.18, 9.22, 9.99], [-4.36, 10.77, 10.13], [-4.36, 6.19, 12.29], [-2.18, 7.74, 12.24], [-2.18, 9.25, 14.45], [-4.36, 10.79, 14.45], [-4.36, 6.17, 16.63], [-2.18, 7.71, 16.63], [-2.18, 9.25, 18.8], [-4.36, 10.79, 18.8], [-4.36, 6.17, 20.98], [-2.18, 7.71, 20.98], [-2.18, 9.25, 23.16], [-4.36, 10.79, 23.16], [-4.3, 6.09, 25.45], [-2.15, 7.68, 25.32], [-2.15, 9.23, 27.48], [-4.25, 10.88, 27.61], [-4.19, 6.34, 29.85], [-2.0, 7.72, 29.64], [-0.01, 0.49, 8.47], [-6.54, 7.9, 7.66], [-6.54, 9.22, 9.99], [0.0, 4.61, 10.13], [-0.0, 0.02, 12.29], [-6.54, 7.74, 12.24], [-6.54, 9.25, 14.45], [0.0, 4.62, 14.45], [0.0, 0.0, 16.63], [-6.54, 7.71, 16.63], [-6.54, 9.25, 18.8], [0.0, 4.62, 18.8], [-8.72, 6.17, 20.98], [-6.54, 7.71, 20.98], [2.18, 3.08, 23.16], [0.0, 4.62, 23.16], [0.04, -0.04, 25.37], [-6.48, 7.65, 25.3], [-6.37, 9.32, 27.34], [0.05, 4.54, 27.53], [0.27, 1.28, 30.83], [-6.14, 8.17, 29.72], [-0.01, 6.65, 8.47], [-2.18, 1.73, 7.66], [-2.18, 3.06, 9.99], [-4.36, 4.61, 10.13], [-0.0, 6.19, 12.29], [-2.18, 1.57, 12.24], [-2.18, 3.08, 14.45], [-4.36, 4.62, 14.45], [0.0, 6.17, 16.63], [-2.18, 1.54, 16.63], [-2.18, 3.08, 18.8], [-4.36, 4.62, 18.8], [0.0, 6.17, 20.98], [-2.18, 1.54, 20.98], [-2.18, 3.08, 23.16], [-4.36, 4.62, 23.16], [0.02, 6.15, 25.36], [2.21, 7.69, 25.3], [-2.12, 2.99, 27.52], [-4.3, 4.55, 27.75], [0.2, 6.12, 29.67], [2.64, 7.0, 29.09], [-3.74, 8.7, 55.93], [-2.14, 9.87, 56.26], [0.24, 8.19, 55.5], [-1.07, 9.12, 54.43], [-2.83, 8.05, 54.31], [0.05, 8.32, 52.88], [-2.21, 9.92, 52.51], [-3.86, 8.78, 52.28], [-0.7, 8.86, 51.1], [-2.36, 7.71, 50.96], [-4.6, 9.32, 50.49], [-3.32, 8.39, 49.15], [-1.62, 9.51, 49.15], [-4.6, 9.32, 47.8], [-2.36, 7.71, 47.34], [-0.71, 8.85, 47.19], [-3.88, 8.79, 45.98], [-2.22, 9.93, 45.84], [0.02, 8.32, 45.38], [-1.25, 9.26, 44.03], [-2.95, 8.14, 44.03], [0.02, 8.33, 42.69], [-2.22, 9.93, 42.23], [-3.88, 8.79, 42.08], [-0.7, 8.86, 40.87], [-2.36, 7.71, 40.72], [-4.6, 9.32, 40.26], [-3.32, 8.39, 38.92], [-1.62, 9.51, 38.92], [-4.6, 9.32, 37.57], [-2.36, 7.71, 37.11], [-0.71, 8.85, 36.96], [-3.82, 8.75, 35.79], [-2.22, 9.91, 35.57], [-0.01, 8.29, 35.16], [-1.16, 9.16, 33.65], [-2.91, 8.06, 33.64], [0.2, 8.43, 32.49], [-2.27, 9.99, 31.91], [-3.81, 8.72, 31.9], [-0.48, 4.07, 55.93], [1.13, 5.25, 56.26], [-5.21, 9.73, 55.5], [2.2, 4.49, 54.43], [0.44, 3.42, 54.31], [-5.4, 9.87, 52.88], [1.06, 5.3, 52.51], [-0.59, 4.15, 52.28], [2.57, 4.23, 51.1], [0.91, 3.09, 50.96], [-1.33, 4.69, 50.49], [-0.06, 3.76, 49.15], [1.64, 4.88, 49.15], [-1.33, 4.69, 47.8], [0.91, 3.09, 47.34], [2.56, 4.23, 47.19], [-0.61, 4.16, 45.98], [1.05, 5.31, 45.84], [-5.43, 9.86, 45.38], [2.02, 4.64, 44.03], [0.32, 3.52, 44.03], [-5.43, 9.87, 42.69], [1.05, 5.31, 42.23], [-0.61, 4.16, 42.08], [2.57, 4.23, 40.87], [0.91, 3.09, 40.72], [-1.33, 4.69, 40.26], [-0.06, 3.76, 38.92], [1.64, 4.88, 38.92], [-1.33, 4.69, 37.57], [0.91, 3.09, 37.11], [2.56, 4.23, 36.96], [-0.59, 4.19, 35.78], [1.06, 5.32, 35.62], [-5.37, 9.87, 35.17], [2.33, 4.48, 33.71], [0.48, 3.53, 33.74], [-5.28, 9.84, 32.43], [0.68, 5.56, 31.44], [-0.54, 4.19, 32.15], [-5.92, 5.61, 55.93], [-4.32, 6.79, 56.26], [-1.94, 5.11, 55.5], [-3.25, 6.04, 54.43], [-5.01, 4.97, 54.31], [-2.13, 5.24, 52.88], [-4.39, 6.84, 52.51], [-6.04, 5.69, 52.28], [-2.88, 5.77, 51.1], [-4.54, 4.63, 50.96], [-6.78, 6.24, 50.49], [-5.5, 5.31, 49.15], [-3.8, 6.42, 49.15], [-6.78, 6.23, 47.8], [-4.54, 4.63, 47.34], [-2.89, 5.77, 47.19], [-6.06, 5.71, 45.98], [-4.4, 6.85, 45.84], [-2.16, 5.24, 45.38], [-3.43, 6.18, 44.03], [-5.13, 5.06, 44.03], [-2.16, 5.25, 42.69], [-4.4, 6.85, 42.23], [-6.06, 5.7, 42.08], [-2.88, 5.77, 40.87], [-4.54, 4.63, 40.72], [-6.78, 6.24, 40.26], [-5.5, 5.31, 38.92], [-3.8, 6.42, 38.92], [-6.78, 6.23, 37.57], [-4.54, 4.63, 37.11], [-2.89, 5.77, 36.96], [-6.03, 5.68, 35.78], [-4.39, 6.84, 35.56], [-2.14, 5.26, 35.18], [-3.35, 6.07, 33.65], [-5.15, 5.04, 33.79], [-2.07, 5.08, 32.59], [-4.31, 6.58, 31.82], [-6.11, 5.65, 32.15], [1.7, 7.15, 55.93], [-1.05, 2.16, 56.26], [-7.39, 6.65, 55.5], [0.02, 1.41, 54.43], [2.62, 6.51, 54.31], [-7.58, 6.78, 52.88], [-1.12, 2.22, 52.51], [1.59, 7.24, 52.28], [0.39, 1.15, 51.1], [3.09, 6.17, 50.96], [0.85, 7.78, 50.49], [2.12, 6.85, 49.15], [-0.54, 1.8, 49.15], [0.85, 7.77, 47.8], [3.09, 6.17, 47.34], [0.38, 1.15, 47.19], [1.57, 7.25, 45.98], [-1.13, 2.23, 45.84], [-7.61, 6.78, 45.38], [-0.16, 1.55, 44.03], [2.5, 6.6, 44.03], [-7.61, 6.79, 42.69], [-1.13, 2.23, 42.23], [1.57, 7.24, 42.08], [0.39, 1.15, 40.87], [3.09, 6.17, 40.72], [0.85, 7.78, 40.26], [2.12, 6.85, 38.92], [-0.54, 1.8, 38.92], [0.85, 7.77, 37.57], [3.09, 6.17, 37.11], [0.38, 1.15, 36.96], [1.55, 7.23, 35.77], [-1.13, 2.22, 35.51], [-7.57, 6.81, 35.13], [-0.1, 1.49, 33.79], [2.53, 6.52, 33.62], [-7.71, 6.68, 32.4], [-1.02, 2.28, 31.83], [1.59, 7.31, 31.96]], "largest_force_eV_per_A": 0.05}, "notes_on_the_results": {"warnings": ["In r²SCAN's narrower gaps the two crystals' bands overlap, so charge that passes between them may make the offsets too small.", "The joined cell has rearranged, moving an atom of Al in AlSb by 1.7 Å, and another search could end elsewhere."]}, "run_times": ["structure search with the learned potential PET-MAD and D3 (226 atoms): 593 s on 16 vCPUs (AMD EPYC).", "r²SCAN+rVV10 potentials and edges of a bulk crystal in our DFT code, 2 runs (2 to 16 atoms): 6 to 8 s each on 16 vCPUs (AMD EPYC).", "HSE06 band edges of a bulk crystal in our DFT code, 2 runs (2 to 16 atoms): 13 to 15 s each on 16 vCPUs (AMD EPYC).", "r²SCAN+rVV10 relaxation of a slab in our DFT code, 3 runs (66 to 226 atoms): 34 to 1,096 s each on 16 vCPUs (AMD EPYC, Intel Xeon).", "r²SCAN+rVV10 single point of a slab in our DFT code, 3 runs (66 to 226 atoms): 27 to 300 s each on 16 vCPUs (AMD EPYC, Intel Xeon)."]}